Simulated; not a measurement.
{"material": "amorphous La₅₀Si₅₀ oxide", "family": "silicate, aluminate and oxynitride glasses", "design": {"Al": 0, "Mg": 0, "Sr": 0, "La": 50, "Y": 0, "Sc": 0, "Ta": 0, "Ti": 0, "nitrogen": 0}, "nominal_atomic_percent": {"La": 18.18, "Si": 18.18, "O": 63.64}, "method": "One small cell of this glass, which a learned potential quenched from the melt. r²SCAN in the DFT code relaxed the atoms without spin, in a cell whose volume the potential had set, and HSE06 was run on the result. A gap lies between a cell's highest filled and lowest empty levels at Γ, so tail and defect states count. The formation energy is from the elements' crystals and O₂ and N₂ molecules, with no correction. The quench is many orders of magnitude faster than any real melt's, and the glass has no hydrogen or pores, so a deposited film may be denser or lighter. This composition may crystallise or unmix when it is really melted.", "check_against_measurements": "None of these values has been checked against measurements.", "atoms_in_the_cell": {"La": 14, "O": 49, "Si": 14}, "shows_crystalline_order": false, "formation_energy_ev_per_atom": -3.338, "r2scan_gap_ev": 4.126, "hse06_gap_ev": 5.28, "relaxation": {"converged": true, "steps": 5, "energy_change_ev": -0.088, "largest_force_left_ev_per_angstrom": 0.052}, "structure_from_the_learned_potential": {"cubic_cell_side_angstrom": 10.44, "positions_angstrom": {"La": [[1.912, 0.166, 1.528], [3.973, 4.931, 9.617], [9.871, 5.645, 5.526], [0.081, 3.763, 1.062], [7.262, 3.289, 3.759], [4.37, 0.479, 9.003], [2.541, 2.212, 5.867], [6.395, 7.921, 10.194], [8.334, 9.371, 7.011], [1.525, 8.762, 6.137], [5.478, 10.102, 3.202], [8.494, 0.457, 0.485], [7.577, 3.404, 8.592], [9.816, 7.073, 9.14]], "O": [[6.703, 1.782, 1.913], [8.711, 9.002, 9.445], [1.859, 6.45, 5.045], [7.35, 1.477, 7.27], [7.838, 9.537, 2.285], [1.716, 5.745, 2.547], [2.13, 2.826, 1.725], [7.997, 6.549, 0.841], [1.605, 7.661, 8.444], [9.106, 2.108, 4.446], [10.28, 1.012, 2.389], [8.871, 7.311, 3.381], [4.304, 0.951, 1.109], [6.307, 10.184, 9.955], [7.434, 5.304, 5.964], [5.093, 5.762, 0.911], [4.11, 9.087, 4.828], [5.835, 5.081, 8.052], [5.429, 7.247, 6.367], [7.187, 8.941, 4.744], [2.526, 6.848, 0.303], [9.916, 7.612, 6.507], [0.101, 6.187, 0.74], [4.711, 1.899, 6.967], [5.42, 8.031, 2.082], [1.463, 4.185, 9.308], [5.415, 2.844, 10.07], [5.836, 9.961, 6.725], [4.3, 7.273, 9.103], [3.431, 1.525, 3.674], [1.216, 8.413, 1.996], [0.081, 10.239, 7.522], [9.555, 9.772, 4.352], [3.562, 9.102, 7.313], [10.256, 2.365, 8.134], [1.136, 4.043, 6.561], [9.606, 4.859, 8.034], [7.454, 7.153, 7.972], [1.054, 0.793, 4.844], [6.196, 1.454, 4.817], [0.472, 0.73, 10.099], [8.658, 2.894, 0.044], [4.137, 6.16, 3.491], [2.192, 1.284, 8.07], [9.001, 4.789, 2.824], [2.848, 4.027, 4.06], [4.701, 3.343, 2.208], [6.674, 5.817, 2.995], [2.918, 9.397, 10.092]], "Si": [[6.521, 6.182, 7.024], [2.844, 7.907, 9.467], [2.653, 5.69, 3.885], [3.251, 2.906, 2.872], [8.354, 8.873, 3.655], [8.194, 6.156, 2.378], [5.262, 6.445, 2.356], [10.093, 0.899, 4.015], [4.756, 8.74, 6.263], [6.029, 1.166, 6.381], [0.654, 0.961, 8.502], [5.342, 2.213, 1.134], [0.496, 3.873, 8.047], [1.35, 6.922, 1.456]]}}, "structure_relaxed_by_dft": {"cubic_cell_side_angstrom": 10.44, "positions_angstrom": {"La": [[1.895, 0.151, 1.516], [3.955, 4.965, 9.635], [9.87, 5.62, 5.511], [0.075, 3.761, 1.043], [7.232, 3.273, 3.768], [4.386, 0.482, 9.017], [2.561, 2.188, 5.873], [6.418, 7.913, 10.192], [8.33, 9.395, 7.011], [1.534, 8.747, 6.156], [5.495, 10.108, 3.185], [8.488, 0.456, 0.474], [7.58, 3.431, 8.572], [9.832, 7.083, 9.14]], "O": [[6.67, 1.805, 1.91], [8.707, 9.017, 9.423], [1.852, 6.435, 5.031], [7.36, 1.472, 7.268], [7.827, 9.532, 2.28], [1.773, 5.734, 2.519], [2.092, 2.796, 1.754], [8.013, 6.536, 0.859], [1.619, 7.664, 8.427], [9.095, 2.12, 4.428], [10.239, 0.996, 2.373], [8.88, 7.315, 3.387], [4.271, 0.976, 1.089], [6.31, 10.183, 9.985], [7.422, 5.285, 5.993], [5.097, 5.752, 0.935], [4.134, 9.11, 4.82], [5.826, 5.118, 8.07], [5.421, 7.259, 6.362], [7.169, 8.911, 4.731], [2.539, 6.865, 0.289], [9.936, 7.581, 6.506], [0.121, 6.172, 0.741], [4.723, 1.906, 6.971], [5.414, 8.028, 2.073], [1.443, 4.171, 9.321], [5.413, 2.849, 10.06], [5.852, 9.957, 6.755], [4.305, 7.28, 9.083], [3.442, 1.523, 3.677], [1.223, 8.391, 2.005], [0.091, 10.231, 7.541], [9.531, 9.778, 4.36], [3.569, 9.102, 7.304], [10.245, 2.358, 8.144], [1.158, 4.021, 6.58], [9.606, 4.851, 8.017], [7.464, 7.178, 7.946], [1.039, 0.803, 4.821], [6.195, 1.426, 4.82], [0.465, 0.746, 10.103], [8.654, 2.901, 0.025], [4.16, 6.178, 3.524], [2.196, 1.296, 8.078], [9.003, 4.792, 2.862], [2.844, 4.022, 4.063], [4.667, 3.356, 2.193], [6.682, 5.816, 3.015], [2.91, 9.404, 10.086]], "Si": [[6.514, 6.2, 7.026], [2.855, 7.918, 9.452], [2.668, 5.684, 3.879], [3.239, 2.897, 2.871], [8.347, 8.866, 3.651], [8.203, 6.154, 2.4], [5.277, 6.451, 2.376], [10.075, 0.897, 4.003], [4.763, 8.753, 6.256], [6.032, 1.161, 6.392], [0.662, 0.967, 8.503], [5.31, 2.233, 1.123], [0.494, 3.861, 8.05], [1.372, 6.909, 1.444]]}}, "run_times": ["a learned potential's quench at 7 K/ps in LAMMPS, 4 melts to a run, 4 runs (399 to 404 atoms): 3,505 to 3,559 s each on 4 vCPUs (AMD EPYC).", "a learned potential's quench of 6 small cells in LAMMPS (77 atoms): 279 s on 4 vCPUs (Intel Xeon).", "r²SCAN relaxation, 6 runs (77 atoms): 48 to 97 s each on 16 vCPUs (Intel Xeon).", "r²SCAN single point, 6 runs (77 atoms): 17 to 27 s each on 16 vCPUs (Intel Xeon).", "HSE06 single point, 6 runs (77 atoms): 116 to 242 s each on 16 vCPUs (Intel Xeon)."]}